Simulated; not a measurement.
{"formula": "Ta9Te8", "space_group": "P1", "property": "Bader charges", "method": {"name": "r²SCAN, with Bader's analysis of the density", "program": "our DFT code", "known_error": "In our tests on over 100 crystals, our DFT code's and VASP's mean charges of an element differed by 0.01 e in the median, and by about 0.3 e at most, in perchlorates, where our DFT code's match a calculation with all the electrons."}, "notes": ["Sites are numbered by element in the order of the structure's list, and are given only where an element's atoms differ by 0.05 e or more.", "A Bader charge is not an oxidation state: in a salt it's usually smaller, and in an alloy it also counts how the atoms share the space.", "Our own script averages the atoms' charges, and gives any maximum of the density on a bond between two like atoms of a non-metal or metalloid to those atoms.", "Electrons between the atoms, as in an electride, count as an atom's unless the density has a maximum there.", "The values leave out spin–orbit coupling."], "structure": {"cell": {"a": 7.668, "b": 7.539, "c": 7.64, "alpha": 105.39, "beta": 105.35, "gamma": 92.44}, "sites": [["Ta", "1a", 0, 0, 0], ["Ta", "1a", 0.0031, 0.04, 0.4405], ["Ta", "1a", 0.1734, 0.4042, 0.6153], ["Ta", "1a", 0.6614, 0.2372, 0.9195], ["Ta", "1a", 0.7065, 0.2511, 0.4831], ["Ta", "1a", 0.8663, 0.6437, 0.0689], ["Ta", "1a", 0.8774, 0.6124, 0.637], ["Ta", "1a", 0.934, 0.33, 0.2536], ["Ta", "1a", 0.959, 0.3189, 0.83], ["Te", "1a", 0.1342, 0.6906, 0.4263], ["Te", "1a", 0.186, 0.6782, 0.9629], ["Te", "1a", 0.2627, 0.1166, 0.8116], ["Te", "1a", 0.288, 0.1605, 0.3201], ["Te", "1a", 0.5646, 0.5199, 0.7417], ["Te", "1a", 0.6101, 0.5094, 0.2481], ["Te", "1a", 0.6844, 0.9648, 0.1238], ["Te", "1a", 0.7285, 0.9491, 0.6381]], "relaxed_in": "r²SCAN", "starting_structure": "a guess, made by putting other elements into another crystal's structure, and relaxing or resizing it with learned potentials"}, "values": {"mean_charges_e": {"Ta": 0.72, "Te": -0.8}, "charges_of_unlike_sites_e": {"Ta1": 0.77, "Ta2": 0.79, "Ta3": 0.73, "Ta4": 0.79, "Ta5": 0.66, "Ta6": 0.81, "Ta7": 0.77, "Ta8": 0.59, "Ta9": 0.52, "Te1": -0.85, "Te2": -0.75, "Te3": -0.84, "Te4": -0.78, "Te5": -0.81, "Te6": -0.77, "Te7": -0.78, "Te8": -0.86}, "mean_basin_volumes_Å3": {"Ta": 16.8, "Te": 32.1}}, "ground_state": {"method": "r²SCAN", "program": "our DFT code", "energy_above_hull_meV_per_atom": 71, "magnetic_order": "none"}, "run_times": {"this_property": ["Our DFT code, r²SCAN single point with Bader charges (17 atoms, 245 k-points): 1.8 min on 16 vCPUs (AMD EPYC)."]}}